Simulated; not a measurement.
{"series": "Local modes of N on a site of O paired with another defect, in hafnon, HfSiO₄", "what_changes": "the partner, with the pair's charge", "about": "These values are gathered from the members' own records, and the series may have further members that aren't given here. A pair of members is compared in the methods that have both. The methods disagree on it if two put it in opposite orders, each by more than any stated margin, and it's otherwise too close to tell if one is within that margin. Signs are counted likewise. A percentage is null where the mean size is within the margin. Agreement between methods doesn't show that they're right.", "quantities": [{"quantity": "the harmonic wavenumber of the highest local vibrational mode of the defect's light atoms and their neighbours, in cm⁻¹", "methods_and_checks": ["Plane-wave PAW DFT in VASP, by finite displacements, in cells of 64 to 224 sites. Each method relaxes the defect itself, on one fixed lattice. A mode counts as local only outside the host's phonon bands, so a defect with none may still vibrate faster than one whose mode lies in a gap between them. Another method's value is for the mode that is highest in r²SCAN, though it may not be that method's own highest. It's r²SCAN's value times their ratio, which may be from a smaller cell or fewer k-points. A small v is a vacancy. For modes of heavier atoms, r²SCAN passed a check against 45 measured lines in semiconductors, with none in an oxide. It found no mode for one. Its harmonic values of the rest were 2.0% off on average and 9% at worst, and its changes between defects in one host were 8% off, with the right sign in 269 of the 270 that were over 3%. HSE06 was about 2% off, and PBEsol and RPBE 3 to 4% too low."], "members": [{"member": "N_O–v_O(+2)", "note": "In r²SCAN it lies in the gap between the host's phonon bands, from 681 to 877 cm⁻¹. The light atom with the largest share is N (67%), which is nearest to Si at 1.76 Å and Hf at 2.17 Å.", "r²SCAN": 815.0, "HSE06": 813.0, "PBEsol": 802.0, "RPBE": 825.0}, {"member": "N_O–v_O(+3)", "note": "In r²SCAN it lies in the gap between the host's phonon bands, from 681 to 877 cm⁻¹. The light atom with the largest share is N (29%), which is nearest to O at 1.57 Å and Si at 1.81 Å.", "r²SCAN": 772.0, "HSE06": 830.0, "PBEsol": 777.0, "RPBE": 755.0}, {"member": "Al_Si–N_O(+3)", "note": "In r²SCAN it lies 61% above the host's phonon bands. The light atom with the largest share is N (54%), which is nearest to O at 1.17 Å.", "r²SCAN": 1795.0, "HSE06": 1942.0, "PBEsol": 1753.0, "RPBE": 1742.0}, {"member": "N_O–Si_Hf(0)", "note": "In r²SCAN it lies in the gap between the host's phonon bands, from 681 to 877 cm⁻¹. The light atom with the largest share is N (46%), which is nearest to Si at 1.77 Å and Si at 1.92 Å. It's sensitive to the cell's size.", "r²SCAN": 811.0, "PBEsol": 810.0, "RPBE": 824.0}, {"member": "N_O–P_Si(-2)", "note": "In r²SCAN it lies 5% above the host's phonon bands, but so near them that the longest longitudinal optical waves, which the cell lacks, may reach it. The light atom with the largest share is N (58%), which is nearest to P at 1.56 Å and Hf at 2.11 Å.", "r²SCAN": 1174.0, "HSE06": 1178.0, "PBEsol": 1148.0, "RPBE": 1162.0}, {"member": "N_O–P_Si(0)", "note": "In r²SCAN it lies 8% above the host's phonon bands. The light atom with the largest share is N (67%), which is nearest to P at 1.55 Å and Hf at 2.10 Å.", "r²SCAN": 1204.0, "HSE06": 1208.0, "PBEsol": 1184.0, "RPBE": 1198.0}, {"member": "N_O–Y_Hf(0)", "note": "In r²SCAN it lies in the gap between the host's phonon bands, from 681 to 877 cm⁻¹. The light atom with the largest share is N (74%), which is nearest to Si at 1.76 Å and Hf at 2.20 Å.", "r²SCAN": 851.0, "HSE06": 836.0, "PBEsol": 862.0, "RPBE": 876.0}, {"member": "La_Hf–N_O(0)", "note": "In r²SCAN it lies in the gap between the host's phonon bands, from 681 to 877 cm⁻¹. The light atom with the largest share is N (75%), which is nearest to Si at 1.76 Å and Hf at 2.22 Å.", "r²SCAN": 831.0, "HSE06": 814.0, "PBEsol": 847.0, "RPBE": 860.0}], "agreement": {"margin": 10.0, "all methods": {"on_each_member's_sign": {"agree": 8, "disagree": 0}, "on_each_pair's_order": {"agree": 23, "disagree": 2, "too_close_to_tell": 3}}, "PBEsol against r²SCAN": {"on_each_member's_sign": {"agree": 8, "disagree": 0}, "on_each_pair's_order": {"agree": 27, "disagree": 0, "too_close_to_tell": 1}, "mean_difference": -8.75, "mean_absolute_difference_as_percent_of_the_mean_size": 1.6, "mean_absolute_difference_in_changes_between_members_as_percent_of_their_mean_size": 6.6}, "RPBE against r²SCAN": {"on_each_member's_sign": {"agree": 8, "disagree": 0}, "on_each_pair's_order": {"agree": 27, "disagree": 0, "too_close_to_tell": 1}, "mean_difference": -1.38, "mean_absolute_difference_as_percent_of_the_mean_size": 2.0, "mean_absolute_difference_in_changes_between_members_as_percent_of_their_mean_size": 8.6}, "HSE06 against r²SCAN": {"on_each_member's_sign": {"agree": 7, "disagree": 0}, "on_each_pair's_order": {"agree": 17, "disagree": 2, "too_close_to_tell": 2}, "mean_difference": 25.6, "mean_absolute_difference_as_percent_of_the_mean_size": 3.3, "mean_absolute_difference_in_changes_between_members_as_percent_of_their_mean_size": 15.4}}}]}